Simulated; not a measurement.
{"film": "amorphous In–W–Zn oxide (In:W:Zn = 3:1:2)", "defect": "an oxygen vacancy", "series": "Oxygen vacancies in amorphous In–W–Zn oxide (In:W:Zn = 3:1:2), from site to site", "method": "Plane-wave PAW DFT in our DFT code, at the one k-point (¼, ¼, ¼) and at the film's own fixed lattice. r²SCAN found the structures, with the middle of a smooth cutoff at 330 eV in the searches and then at 540 eV. HSE06, DD-PBE0 and HISS are single points at those structures, at 510 eV. DD-PBE0 has 1/ε∞ = 0.254 of exact exchange, by the film's calculated ε∞, and HISS is a double range-separated hybrid. An even number of electrons was relaxed without spin, and then tested for a lower magnetic state in r²SCAN, but in the hybrids' single points only at saddles with a narrow gap, and where W has about a fifth or more of r²SCAN's highest filled level. \"HSE06, relaxed\" is no single point, but has each structure converged again in HSE06. At each charge DFT relaxed starting structures about the site, and for a full shell that stayed there a learned potential proposed more. The lowest form at the site was taken, which needn't be the lowest in the cell. Where hops were searched, it then settled, step by step, into any lower minimum that it reaches with its electrons kept, either over less than 0.2 eV or, if that minimum is no hop away, by a way no higher than its lowest hop. Values are for the settled form unless they say otherwise. No search was made for single electrons on one or two W ions, which r²SCAN may not hold. A vacancy lies at that O site of the perfect film which is left over when all O are matched to those by the least movement, so it can move while trapped electrons stay on some of the same metals. An ionised one often settles at another site, and its main level then includes that move. Annealing, which wasn't done, would let an ionised one find lower sites and the glass close up further about it, and so raise its levels. Where no other start held two electrons, some moved metals or an O by 1 to 3 Å to make room for them, and how fast such a form arises is unknown. A hop moves an O or H by over 1.5 Å to another site, or changes what an H is bonded to. It keeps any trapped electrons at every minimum and saddle on its way, and in r²SCAN has a barrier back of at least 0.15 eV. Its barrier is r²SCAN's highest saddle over the start, with no zero-point energy or correction for images. Where it has several, those within 0.1 eV of that one were tested too, and some lower ones, as where its prefactor is large. Its rate adds the waiting time over any of them that lengthens the wait by a quarter or more in some method. An untested one may still be the slowest. A rate is along that one way, and counts no time in any minimum but the start. A hop's end may fall further. A single hop may be undone, so these aren't the activation energies of diffusion. Climbing-image nudged elastic bands (NEBs) ran towards the likeliest neighbouring minima. A saddle was sought at each hump, and any that converged was relaxed down both sides, until saddles, or NEBs with no hump, joined the two ends, or a few rounds had run. The lowest hops found are given, with each sort of end in turn. Rates are from harmonic transition-state theory with quantum modes and no thermal expansion, times Skodje and Truhlar's tunnelling factor for a parabolic barrier. A prefactor is one saddle's rate divided by exp(−barrier/kT), so it includes the zero-point energy, which the barrier leaves out. Every method's rate has r²SCAN's prefactor, in which any other mode within 15 cm⁻¹ of zero counts as 15. The modes are the whole cell's, at the lower cutoff. Structures and charges are r²SCAN's. A metal counts as bonded to O and to H within 2.65 and 2.45 Å for In, 2.55 and 2.25 Å for W and 2.5 and 2.25 Å for Zn. A bond to O is broken or made if it passes that by 0.15 Å on both sides. Coordinates are in Å from the O, the vacant site, the H or the middle of two H.", "film's_making": "The film is modelled by 6 cubic and periodic cells of 155 atoms, with no surface and no hydrogen of their own. They're fully oxidised (In at +3, W at +6, Zn at +2), so no cation dopes them, and they have no carriers. A learned potential cooled each from a melt, at 30 K/ps from 1,900 to 700 K, at no pressure. Its cations began mixed at random, and cells so small can't show whether they would separate. r²SCAN relaxed the cells to zero pressure, though a cube keeps a shear stress, mostly of 1 to 2 GPa, and aged them: it put a vacancy (neutral, and +2) or a proton at each O, or a hydride beside each metal atom, relaxed, undid that and relaxed again, and kept forms that were over 0.04 eV lower with no O–O or metal–metal bond. A wider search can still find lower ones. A sputtered or ALD film isn't made so, and its structure may differ.", "known_errors": "A random sample of defects was repeated, across some tens of amorphous oxides of In or Sn with various other cations. At the same structures, 55 r²SCAN barriers differed in VASP by 0.04 eV (root mean square; 5% of their mean). Against the RPA at the same structures, 227 barriers differed by 14% of their mean in r²SCAN, 8% in HSE06, 7% in DD-PBE0 and 18% in HISS (root mean squares). On average r²SCAN's were 7% lower, and HISS's 7% higher. The following tests are of the same methods in amorphous In–Ga–Zn oxides, and not in this film. At 34 sites r²SCAN's search was repeated with twice the effort and another seed. Of their 50 lowest barriers, 37 stayed within 0.05 eV. The rest moved by a median of 24%, and three several-fold, mostly as the defect began in another form. At the full cutoff and with opposite finite differences, 12 hops' r²SCAN prefactors moved by 0.08 of a decade (root mean square; 20%), but the harmonic approximation itself wasn't tested. Converged again in cells eight times as large, in r²SCAN at the lower cutoff, 61 barriers moved by 0.10 eV (root mean square; 12% of their mean), and most where the defect rearranges the film widely. Nine more had saddles whose filled level lay over r²SCAN's conduction edge or within 0.3 eV of it, and at least four of those ionised. Even with their electrons kept at the defect, the nine fell by 25% on average (17% in HSE06 at those structures), and two by over 75%. ", "lab_check": "Nothing that this method gives for defects in this film has been checked against measurements. Against six measured amorphous oxides with Sn or Mg, HSE06's gaps were on average 31% too narrow, and HISS's and DD-PBE0's 12 and 15% off (root mean squares). What follows is of the same method in oxides of In, Ga and Zn alone. We found no measured barrier or rate that is known to be this defect's, so these values are unchecked. Models of films' anneals and transistors' drift that were built on like calculations have missed their tests against measurements.", "cell": {"atoms": "In30 W10 Zn20 O95", "side_Å": 12.66, "film's_density_g/cm³": 6.67}, "site": "cell 4, site 76 (In2Zn2), an O that was chosen at random, apart from its cell's others", "charges": [{"charge": "+2", "start": {"vacant_O_site_in_the_perfect_film": {"its_metals_(and_how_many_O_each_has)": "Zn at 1.93 Å (4 O), Zn at 2.00 Å (4 O), In at 2.19 Å (5 O), In at 2.21 Å (5 O)", "Bader_charge_e": -1.28, "electron's_potential_energy_over_the_mean_at_O_eV": 0.13}}, "search": "12 relaxations at neighbouring places, 41 NEBs and 41 saddles", "hops": [{"hop": "the vacancy moves", "saddles_on_the_way": 2, "at_the_highest": "a rearrangement on the way", "film's_change": {"furthest_move": "O by 1.67 Å", "move_over_0.5_Å": "9 O, 2 Zn, 1 W and 4 In", "bonds_broken": "6 In–O, 1 W–O and 3 Zn–O", "bonds_made": "6 In–O and 2 Zn–O"}, "saddle": {"its_unstable_mode_moves_most": "Zn", "moving_O's_metals": "W at 2.00 Å (6 O), In at 2.06 Å (4 O)", "atoms_within_3.5_Å_of_the_moving_O_xyz": "O 0.00 0.00 0.00; W 1.59 -0.78 -0.93; In -1.97 -0.49 -0.31; Zn -0.02 2.24 1.17; O 2.55 -0.39 0.56; O 0.98 -2.52 -0.36; O 0.42 -0.99 -2.60; O 2.17 0.89 -1.67; O -0.09 1.99 -2.20; O 1.74 1.99 1.55; In -0.12 -2.71 1.47; O -2.02 -2.30 0.65; O -2.98 1.28 -0.19; Zn -0.84 0.48 -3.16; O -2.51 -0.24 -2.33", "imaginary_wavenumber_cm⁻¹": 97}, "end": {"metals_about_the_emptied_site": "W"}, "end_over_the_start_eV": {"r²SCAN": 0.54, "HSE06": 0.38, "DD-PBE0": 0.38, "HISS": 0.19, "HSE06, relaxed": 0.37}, "barrier_eV": {"r²SCAN": 1.13, "HSE06": 1.06, "DD-PBE0": 1.07, "HISS": 1.03, "HSE06, relaxed": 1.05}, "barrier's_range_across_methods": {"eV": 0.1, "percent_of_their_mean": 9}, "zero-point_change_eV": -0.01, "rates": {"100 °C": {"prefactor_THz": 45.0, "log10_of_the_rate_per_second": {"r²SCAN": -1.6, "HSE06": -0.7, "DD-PBE0": -0.7, "HISS": -0.3, "HSE06, relaxed": -0.6}, "range_in_decades": 1.3}, "250 °C": {"prefactor_THz": 46.0, "log10_of_the_rate_per_second": {"r²SCAN": 2.8, "HSE06": 3.4, "DD-PBE0": 3.4, "HISS": 3.7, "HSE06, relaxed": 3.5}, "range_in_decades": 0.9}, "400 °C": {"prefactor_THz": 47.0, "log10_of_the_rate_per_second": {"r²SCAN": 5.2, "HSE06": 5.7, "DD-PBE0": 5.7, "HISS": 5.9, "HSE06, relaxed": 5.8}, "range_in_decades": 0.7}}}, {"hop": "the vacancy moves", "saddles_on_the_way": 2, "film's_change": {"furthest_move": "Zn by 1.98 Å", "move_over_0.5_Å": "3 Zn, 8 O and 3 In", "bonds_broken": "6 In–O and 5 Zn–O", "bonds_made": "6 In–O and 4 Zn–O"}, "saddle": {"its_unstable_mode_moves_most": "O", "moving_O's_metals": "In at 2.00 Å (4 O), In at 2.00 Å (4 O), Zn at 2.08 Å (5 O)", "atoms_within_3.5_Å_of_the_moving_O_xyz": "O 0.00 0.00 0.00; In -0.87 1.73 0.49; In 0.00 -1.73 -1.01; Zn 1.91 0.66 -0.49; O 2.07 -1.33 -1.05; O 0.88 2.53 -0.51; O -0.47 -1.18 -2.98; O 0.98 1.75 2.61; O -1.67 1.87 2.36; O -3.12 -1.47 0.27", "imaginary_wavenumber_cm⁻¹": 38}, "end": {"metals_about_the_emptied_site": "In4"}, "end_over_the_start_eV": {"r²SCAN": 0.88, "HSE06": 0.79, "DD-PBE0": 0.79, "HISS": 0.78, "HSE06, relaxed": 0.78}, "barrier_eV": {"r²SCAN": 1.26, "HSE06": 1.14, "DD-PBE0": 1.14, "HISS": 1.09, "HSE06, relaxed": 1.13}, "barrier's_range_across_methods": {"eV": 0.16, "percent_of_their_mean": 14}, "zero-point_change_eV": 0.0, "rates": {"100 °C": {"prefactor_THz": 13.0, "log10_of_the_rate_per_second": {"r²SCAN": -3.8, "HSE06": -2.2, "DD-PBE0": -2.3, "HISS": -1.6, "HSE06, relaxed": -2.2}, "range_in_decades": 2.2}, "250 °C": {"prefactor_THz": 14.0, "log10_of_the_rate_per_second": {"r²SCAN": 1.0, "HSE06": 2.2, "DD-PBE0": 2.1, "HISS": 2.6, "HSE06, relaxed": 2.2}, "range_in_decades": 1.6}, "400 °C": {"prefactor_THz": 15.0, "log10_of_the_rate_per_second": {"r²SCAN": 3.8, "HSE06": 4.6, "DD-PBE0": 4.6, "HISS": 5.0, "HSE06, relaxed": 4.7}, "range_in_decades": 1.2}}}, {"hop": "the vacancy moves", "saddles_on_the_way": 2, "film's_change": {"furthest_move": "O by 1.87 Å", "move_over_0.5_Å": "12 O, 3 Zn and 4 In", "bonds_broken": "5 In–O, 1 W–O and 3 Zn–O", "bonds_made": "4 In–O and 3 Zn–O"}, "saddle": {"its_unstable_mode_moves_most": "O", "moving_O's_metals": "In at 2.02 Å (4 O), In at 2.09 Å (6 O)", "atoms_within_3.5_Å_of_the_moving_O_xyz": "O 0.00 0.00 0.00; In -1.65 -0.21 -1.15; In 0.42 -2.03 0.31; O -1.67 -2.17 -0.39; O 2.86 -0.02 -0.54; Zn -1.63 -0.50 2.55; O -0.38 -1.86 2.43; O 1.56 -2.19 -1.58; W 2.37 -0.58 -2.21; O 2.24 -1.92 1.52; O -2.69 1.55 -1.26; O 1.05 0.66 3.12; O 2.32 2.58 0.31", "imaginary_wavenumber_cm⁻¹": 108}, "end": {"metals_about_the_emptied_site": "InWZn"}, "end_over_the_start_eV": {"r²SCAN": 0.73, "HSE06": 0.63, "DD-PBE0": 0.62, "HISS": 0.62, "HSE06, relaxed": 0.6}, "barrier_eV": {"r²SCAN": 1.27, "HSE06": 1.13, "DD-PBE0": 1.13, "HISS": 1.07, "HSE06, relaxed": 1.13}, "barrier's_range_across_methods": {"eV": 0.2, "percent_of_their_mean": 17}, "zero-point_change_eV": 0.04, "rates": {"100 °C": {"prefactor_THz": 4.7, "log10_of_the_rate_per_second": {"r²SCAN": -4.5, "HSE06": -2.6, "DD-PBE0": -2.6, "HISS": -1.8, "HSE06, relaxed": -2.6}, "range_in_decades": 2.7}, "250 °C": {"prefactor_THz": 6.6, "log10_of_the_rate_per_second": {"r²SCAN": 0.6, "HSE06": 1.9, "DD-PBE0": 2.0, "HISS": 2.5, "HSE06, relaxed": 1.9}, "range_in_decades": 1.9}, "400 °C": {"prefactor_THz": 7.7, "log10_of_the_rate_per_second": {"r²SCAN": 3.4, "HSE06": 4.4, "DD-PBE0": 4.4, "HISS": 4.9, "HSE06, relaxed": 4.4}, "range_in_decades": 1.5}}}], "notes": ["The search also has a saddle that r²SCAN converged from a structure to which HSE06 had carried a higher one."]}, {"charge": "0", "start": {"vacant_O_site_in_the_perfect_film": {"its_metals_(and_how_many_O_each_has)": "Zn at 1.93 Å (4 O), Zn at 2.00 Å (4 O), In at 2.19 Å (5 O), In at 2.21 Å (5 O)", "Bader_charge_e": -1.28, "electron's_potential_energy_over_the_mean_at_O_eV": 0.13}, "trapped_electrons": {"of_the_highest_filled_level": "Zn with 2 O has 24% (and gains 0.59 e), In with 4 O has 17% (and gains 0.53 e)", "closest_of_those_metals": "Zn–In at 2.56 Å, against 3.43 in the perfect film"}}, "search": "13 relaxations at neighbouring places, 18 NEBs and 19 saddles", "ionising": "It can give electrons to the conduction band. In r²SCAN the lowest such way found has its top 1.15 eV over the start. That is only an upper bound, and has no rate, since the band lies well over its true edge at this k-point. That way is lower than any hop that was found at this charge, so in r²SCAN it would probably ionise first.", "hops": [{"hop": "the vacancy moves", "saddles_on_the_way": 3, "film's_change": {"furthest_move": "O by 3.29 Å", "move_over_0.5_Å": "5 O, 2 Zn and 2 In", "bonds_broken": "4 In–O and 2 Zn–O", "bonds_made": "2 In–O and 5 Zn–O"}, "saddle": {"its_unstable_mode_moves_most": "O", "moving_O's_metals": "Zn at 1.88 Å (4 O), In at 2.03 Å (4 O), In at 2.28 Å (6 O)", "atoms_within_3.5_Å_of_the_moving_O_xyz": "O 0.00 0.00 0.00; Zn 0.39 -1.84 0.10; In -0.39 1.55 -1.25; In -1.45 0.34 1.72; O -1.40 -2.03 0.85; O 0.59 0.02 2.84; O 1.73 2.04 1.29; O -0.01 0.63 -3.07; In 0.65 -1.34 -2.85; O -2.55 -1.52 -1.38; W 2.19 0.84 2.46; O 1.65 2.35 -1.90", "imaginary_wavenumber_cm⁻¹": 103}, "end": {"trapped_electrons": {"of_the_highest_filled_level": "In with 5 O has 25% (and gains 0.70 e), In with 4 O has 14% (and gains 0.41 e)", "closest_of_those_metals": "In–In at 3.02 Å, against 3.58 in the perfect film"}, "metals_about_the_emptied_site": "In3"}, "end_over_the_start_eV": {"r²SCAN": -0.6, "HSE06": -0.66, "DD-PBE0": -0.66, "HISS": -0.62, "HSE06, relaxed": -0.68}, "barrier_eV": {"r²SCAN": 1.53, "HSE06": 1.63, "DD-PBE0": 1.71, "HISS": 2.08, "HSE06, relaxed": 1.57}, "barrier's_range_across_methods": {"eV": 0.56, "percent_of_their_mean": 33}, "zero-point_change_eV": -0.1, "other_saddles_that_slow_it": [{"over_r²SCAN's_highest_eV": {"r²SCAN": -0.39, "HSE06": -0.56, "DD-PBE0": -0.62, "HISS": -0.9}, "imaginary_wavenumber_cm⁻¹": 158, "zero-point_change_eV": -0.05, "prefactor_THz": {"100 °C": 100.0, "250 °C": 87.0, "400 °C": 82.0}}], "rates": {"100 °C": {"prefactor_THz": 77000.0, "log10_of_the_rate_per_second": {"DD-PBE0": -6.2, "HISS": -11.2}, "range_in_decades": 5.0}, "250 °C": {"prefactor_THz": 58000.0, "log10_of_the_rate_per_second": {"DD-PBE0": 0.3, "HISS": -3.3}, "range_in_decades": 3.6}, "400 °C": {"prefactor_THz": 51000.0, "log10_of_the_rate_per_second": {"DD-PBE0": 3.9, "HISS": 1.1}, "range_in_decades": 2.8}}, "notes": ["At the saddle, in r²SCAN, HSE06 and relaxed HSE06, the highest filled level lies over the conduction edge or within 0.3 eV of it, so in a larger cell the band may take its electrons.", "Its prefactor is unusually large, as the modes are much softer at the saddle. The harmonic rate may be too high.", "Its rates count the other saddle given too, while the barrier and the prefactor beside them are those of r²SCAN's highest alone. A height over it is from single points at both saddles, as the search left them, with spin tested only at a narrow gap."]}], "notes": ["The search went on past any minimum in which its electrons stayed on the same two metals, or in the same lone pair of a Sn, Sb or Ge, and counted that as its own site."]}], "note_on_the_runs": "A run of rough relaxations has up to four, with the time of all and the steps of the longest.", "run_times": ["rough r²SCAN relaxations of a search, in our DFT code, 7 runs (154 atoms): 87 to 1,644 s each on 4 vCPUs (AMD EPYC, Intel Xeon).", "rough r²SCAN bands, with their saddles and descents, in our DFT code, 59 runs (154 atoms): 144 to 7,329 s each on 4 vCPUs (AMD EPYC, Intel Xeon).", "r²SCAN saddle search and single point, in our DFT code, 6 runs (154 atoms): 244 to 1,023 s each on 8 vCPUs (AMD EPYC, AMD EPYC 9755, Intel Xeon).", "HSE06 saddle search and single point, in our DFT code, 4 runs (154 atoms): 40 to 79 s each on one H100.", "a rough r²SCAN saddle and its descents, in our DFT code (154 atoms): 4,090 s on 4 vCPUs (Intel Xeon).", "single points in HSE06, DD-PBE0, HISS, with the search for lower states, in our DFT code, 8 runs (154 atoms): 41 to 145 s each on one H100.", "r²SCAN relaxation and single point, in our DFT code, 4 runs (154 atoms): 315 to 1,114 s each on 8 vCPUs (AMD EPYC, Intel Xeon).", "HSE06 relaxation and single point, in our DFT code, 4 runs (154 atoms): 22 to 38 s each on one H100.", "the whole cell's rough r²SCAN force constants, by finite differences, in our DFT code, 5 runs (154 atoms): 2,477 to 3,125 s each on 16 vCPUs (AMD EPYC).", "HSE06 saddle search and single point, in our DFT code (154 atoms): 1,322 s on 16 vCPUs (AMD EPYC).", "the whole cell's rough r²SCAN force constants, by finite differences, in our DFT code, 2 runs (154 atoms): 142 to 177 s each on one H100.", "single points in r²SCAN, HSE06, DD-PBE0, HISS, with the search for lower states, in our DFT code, 5 runs (154 atoms): 47 to 175 s each on one H100."]}